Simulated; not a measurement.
{"series": "On the (110) face of a rutile dioxide, SiCl₄ converts the oxide: a metal atom leaves with Cl ligands, and the rest of the reagent stays", "what_changes": "the compound", "about": "These values are gathered from the members' own records, and the series may have further members that aren't given here. A pair of members is compared in the methods that have both. The methods disagree on it if two put it in opposite orders, each by more than any stated margin, and it's otherwise too close to tell if one is within that margin. Signs are counted likewise. A percentage is null where the mean size is within the margin. Agreement between methods doesn't show that they're right.", "quantities": [{"quantity": "the energy of the conversion, in eV", "methods_and_checks": ["A model of a step in thermal atomic layer etching. Materials and reagents are varied systematically, so this pair needn't be a known or workable etch. Each value is the energy of its equation's right side less the left, so a large positive one is a very unfavourable step. What isn't in square brackets is a gas. Each gas is the one written molecule, though some would condense or form dimers, as those of Al and Ga do strongly. A conversion counts from the free reagent and the bare surface, so it includes the binding of all that stays. The merely adsorbed reagent may lie far lower, so a negative value doesn't show that the oxide is etched. Plane-wave PAW DFT, with no zero-point terms. Learned potentials proposed the structures, r²SCAN+rVV10 converged them, and any other method is a single point on those. RPBE has no dispersion term, so can put a state that dispersion binds, as it does a large adsorbed molecule, far too high. This sort of step hasn't been checked against measurements on surfaces. With two or more ligands on the atom, one search alone can miss a far lower form. "], "members": [{"member": "GeO₂", "note": "[surface] + SiCl₄ → [converted surface] + GeCl₄. Its own record lists a doubt.", "r²SCAN+rVV10": -1.09, "HSE06-D3(BJ)": -1.12, "rev-vdW-DF2": -1.29, "RPBE": -1.31, "ωB97M-V": -1.15}, {"member": "SnO₂", "note": "[surface] + SiCl₄ → [converted surface] + SnCl₄. Its own record lists a doubt.", "r²SCAN+rVV10": -0.42, "HSE06-D3(BJ)": -0.35, "rev-vdW-DF2": -0.88, "RPBE": -1.1, "ωB97M-V": -0.43}, {"member": "TiO₂", "note": "[surface] + SiCl₄ → [converted surface] + TiCl₄. Its own record lists a doubt.", "r²SCAN+rVV10": -0.17, "HSE06-D3(BJ)": 0.1, "rev-vdW-DF2": -0.3, "RPBE": -0.36, "ωB97M-V": -0.02}], "agreement": {"margin": 0.03, "all methods but RPBE": {"on_each_member's_sign": {"agree": 2, "disagree": 1}, "on_each_pair's_order": {"agree": 3, "disagree": 0}}, "all methods": {"on_each_member's_sign": {"agree": 2, "disagree": 1}, "on_each_pair's_order": {"agree": 3, "disagree": 0}}, "HSE06-D3(BJ) against r²SCAN+rVV10": {"on_each_member's_sign": {"agree": 2, "disagree": 1}, "on_each_pair's_order": {"agree": 3, "disagree": 0}, "mean_difference": 0.103, "mean_absolute_difference_as_percent_of_the_mean_size": 22.0, "mean_absolute_difference_in_changes_between_members_as_percent_of_their_mean_size": 32.6}, "rev-vdW-DF2 against r²SCAN+rVV10": {"on_each_member's_sign": {"agree": 3, "disagree": 0}, "on_each_pair's_order": {"agree": 3, "disagree": 0}, "mean_difference": -0.263, "mean_absolute_difference_as_percent_of_the_mean_size": 47.0, "mean_absolute_difference_in_changes_between_members_as_percent_of_their_mean_size": 35.9}, "ωB97M-V against r²SCAN+rVV10": {"on_each_member's_sign": {"agree": 2, "disagree": 0, "too_close_to_tell": 1}, "on_each_pair's_order": {"agree": 3, "disagree": 0}, "mean_difference": 0.0267, "mean_absolute_difference_as_percent_of_the_mean_size": 13.1, "mean_absolute_difference_in_changes_between_members_as_percent_of_their_mean_size": 22.8}, "RPBE against r²SCAN+rVV10": {"on_each_member's_sign": {"agree": 3, "disagree": 0}, "on_each_pair's_order": {"agree": 3, "disagree": 0}, "mean_difference": -0.363, "mean_absolute_difference_as_percent_of_the_mean_size": 64.9, "mean_absolute_difference_in_changes_between_members_as_percent_of_their_mean_size": 53.3}}}]}